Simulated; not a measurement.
{"formula": "RaVSe3", "space_group": "Cmc2_1", "property": "magnetic ordering temperature, exchange couplings and magnons", "method": {"name": "r²SCAN+rVV10 fit to collinear orders' energies, with a classical Monte Carlo", "program": "The DFT code and UppASD 6.0.2", "known_error": "On insulators in our tests, it came within a quarter of the measured ordering temperature for 8 of 17, and was mostly too high."}, "notes": ["The couplings are from the energies of collinear orders, with the relaxed crystal held. 14 runs were made, in cells of up to 20 atoms. The k-meshes have 75 to 160 points.", "The Curie–Weiss temperature is much rougher than an ordering temperature, and can have the wrong sign where couplings compete.", "A coupling's neighbours are the number of such pairs that an atom of its first site has, on average.", "With the same couplings, quantum spins S would have mean-field and Curie–Weiss temperatures (S + 1)/S times as large as these classical ones.", "The values leave out spin–orbit coupling.", "The remaining notes are on the crystal's structure and ground state.", "Nearly all the compounds of Ra from which the hull is built are copies of like elements' compounds, so a missing competing phase is likelier than usual.", "r²SCAN+rVV10 can choose the wrong magnetic order, or give one to a crystal that really has none."], "caution": "Some of these results are doubtful; see the notes after them.", "structure": {"cell": {"a": 7.201, "b": 12.156, "c": 5.942}, "sites": [["Ra", "4a", 0, 0.1624, 0], ["V", "4a", 0, 0.4725, 0.274], ["Se", "4a", 0, 0.3251, 0.5125], ["Se", "8b", 0.2407, 0.4197, 0.9908]], "relaxed_in": "r²SCAN+rVV10", "starting_structure": "a guess, made by putting other elements into another crystal's structure, with its cell estimated from like compounds, by learned potentials and a fit to DFT's volumes"}, "values": {"curie_temperature_K": 100, "mean_field_temperature_K": 164, "curie_weiss_temperature_K": 164, "model_keeps_the_order": true, "magnon_bandwidth_meV": 125, "spin_wave_stiffness_meV_Å2": 265, "exchange_stiffness_pJ_per_m": 0.82, "mean_spins_with_what_they_induce_μB": {"V": 1.0}, "chief_couplings": [{"pair": "V–V", "distance_Å": 3.05, "neighbours": 2, "J_meV": 10.6}, {"pair": "V–V", "distance_Å": 5.94, "neighbours": 2, "J_meV": 6.8}, {"pair": "V–V", "distance_Å": 7.06, "neighbours": 4, "J_meV": 1.0}, {"pair": "V–V", "distance_Å": 7.15, "neighbours": 4, "J_meV": 0.9}]}, "ground_state": {"method": "r²SCAN+rVV10", "program": "dft", "energy_above_hull_meV_per_atom": 0, "magnetic_order": "ferromagnetic"}, "notes_on_the_results": {"notes": ["They are fitted to E = −Σ J e·e over pairs of unit vectors, so a positive J favours parallel spins. There are 5 couplings, out to 7.2 Å, which take in those of longer bonds. Of the couplings, 1 is too small to tell from none, and taken as none. The fit misses the energies by 1.8 meV per spin, where those energies span 31 meV per spin. So large a misfit could hide weak couplings that matter, so the results are rough. In this method it is a metal, whose couplings can reach much further than these cells show, so the fit is rougher than an insulator's.", "All of one atom's couplings add up to: V +42.4 meV.", "In the model this order is stable against every small turn, so no spiral, canting or other order lies lower.", "Moments this small change their size as they turn, which the model leaves out, so the temperatures may be wrong by a factor of two or more.", "The magnons are from linear spin-wave theory without anisotropy. Their stiffness is the geometric mean of three principal values that run from 100 to 700 meV Å². The higher magnons would be broadened by the electrons' spin flips. The model holds these small moments at a fixed size, so its magnons may be far off.", "The remaining notes are on the crystal's structure and ground state.", "Calculated moments can open a gap as narrow as this crystal's in one that is really a metal, as r²SCAN's do in TaSe₂, though a real gap may also be wider."]}, "run_times": {"this_property": ["r²SCAN+rVV10 single point, 14 runs (spin-polarised): from 51 s (10 atoms, 160 k-points) to 6.7 min (20 atoms, 90 k-points) on 16 vCPUs (Intel Xeon), summing to 37 min.", "UppASD, classical Heisenberg Monte Carlo temperature scan with the model's ground state and spin waves (2 spins and 12 couplings per cell, supercells of some thousands of spins): 28 s on 16 vCPUs (AMD EPYC).", "Together these used 9.9 vCPU-hours."]}}